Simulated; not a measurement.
{"formula": "Sr2PdSn2O8", "space_group": "C2/m", "property": "Bader charges", "method": {"name": "r²SCAN, with Bader's analysis of the density", "program": "our DFT code", "known_error": "In our tests on over 100 crystals, our DFT code's and VASP's mean charges of an element differed by 0.01 e in the median, and by about 0.3 e at most, in perchlorates, where our DFT code's match a calculation with all the electrons."}, "notes": ["Sites are numbered by element in the order of the structure's list, and are given only where an element's atoms differ by 0.05 e or more.", "A Bader charge is not an oxidation state: in a salt it's usually smaller, and in an alloy it also counts how the atoms share the space.", "Our own script averages the atoms' charges, and gives any maximum of the density on a bond between two like atoms of a non-metal or metalloid to those atoms.", "The values leave out spin–orbit coupling.", "The remaining notes are on the crystal's structure and ground state.", "The gap of an oxide of Zn, Cd, In or tetravalent Sn in r²SCAN is often half the real one."], "structure": {"cell": {"a": 11.816, "b": 6.421, "c": 5.283, "beta": 109.82}, "sites": [["Sr", "4i", 0.2807, 0, 0.8412], ["Pd", "2a", 0, 0, 0], ["Sn", "4h", 0, 0.2597, 0.5], ["O", "4i", 0.0944, 0, 0.3967], ["O", "4i", 0.3891, 0, 0.5224], ["O", "8j", 0.1002, 0.2134, 0.8951]], "relaxed_in": "r²SCAN", "starting_structure": "a guess, made by putting other elements into another crystal's structure, and relaxing or resizing it with learned potentials"}, "values": {"mean_charges_e": {"Sr": 1.66, "Pd": 1.5, "Sn": 2.49, "O": -1.22}, "charges_of_unlike_sites_e": {"O1": -1.18, "O2": -1.35, "O3": -1.18}, "mean_basin_volumes_Å3": {"Sr": 18.0, "Pd": 11.1, "Sn": 10.4, "O": 15.1}}, "ground_state": {"method": "r²SCAN", "program": "our DFT code", "energy_above_hull_meV_per_atom": 0, "magnetic_order": "none"}, "run_times": {"this_property": ["Our DFT code, r²SCAN single point with Bader charges (13 atoms, 216 k-points): 21 s on 4 vCPUs (AMD EPYC)."]}}